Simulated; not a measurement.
{"formula": "Ra3Ge2B6O16", "space_group": "P-1", "property": "Bader charges", "method": {"name": "r²SCAN, with Bader's analysis of the density", "program": "our DFT code", "known_error": "In our tests on over 100 crystals, our DFT code's and VASP's mean charges of an element differed by 0.01 e in the median, and by about 0.3 e at most, in perchlorates, where our DFT code's match a calculation with all the electrons."}, "notes": ["Sites are numbered by element in the order of the structure's list, and are given only where an element's atoms differ by 0.05 e or more.", "A Bader charge is not an oxidation state: in a salt it's usually smaller, and in an alloy it also counts how the atoms share the space.", "Our own script averages the atoms' charges, and gives any maximum of the density on a bond between two like atoms of a non-metal or metalloid to those atoms.", "The values leave out spin–orbit coupling.", "The remaining notes are on the crystal's structure and ground state.", "Nearly all the compounds of Ra from which the hull is built are copies of like elements' compounds, so a missing competing phase is likelier than usual.", "The gap in r²SCAN is typically 20 to 30% too narrow, by our tests."], "structure": {"cell": {"a": 5.152, "b": 7.794, "c": 8.748, "alpha": 77.66, "beta": 77.56, "gamma": 87.91}, "sites": [["Ra", "1a", 0, 0, 0], ["Ra", "2i", 0.1233, 0.5747, 0.7344], ["Ge", "2i", 0.26, 0.1657, 0.561], ["B", "2i", 0.3206, 0.7646, 0.2912], ["B", "2i", 0.4685, 0.2997, 0.9777], ["B", "2i", 0.4752, 0.0944, 0.2508], ["O", "2i", 0.0387, 0.7284, 0.3826], ["O", "2i", 0.2071, 0.3237, 0.9958], ["O", "2i", 0.2768, 0.1796, 0.3576], ["O", "2i", 0.2868, 0.954, 0.6735], ["O", "2i", 0.3552, 0.6515, 0.172], ["O", "2i", 0.3736, 0.9456, 0.2069], ["O", "2i", 0.4108, 0.7752, 0.8956], ["O", "2i", 0.4941, 0.7028, 0.4081]], "relaxed_in": "r²SCAN", "starting_structure": "a guess, made by putting other elements into another crystal's structure, with its cell estimated from like compounds, by learned potentials and a fit to DFT's volumes"}, "values": {"mean_charges_e": {"Ra": 1.71, "Ge": 2.49, "B": 2.43, "O": -1.54}, "charges_of_unlike_sites_e": {"O1": -1.47, "O2": -1.61, "O3": -1.45, "O4": -1.44, "O5": -1.65, "O6": -1.65, "O7": -1.64, "O8": -1.46}, "mean_basin_volumes_Å3": {"Ra": 26.9, "Ge": 7.7, "B": 1.3, "O": 14.4}}, "ground_state": {"method": "r²SCAN", "program": "our DFT code", "energy_above_hull_meV_per_atom": 0, "magnetic_order": "none"}, "run_times": {"this_property": ["Our DFT code, r²SCAN single point with Bader charges (27 atoms, 128 k-points): 39 s on 16 vCPUs (AMD EPYC)."]}}